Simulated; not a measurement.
{"formula": "La3Al5", "space_group": "Cmcm", "property": "plasma frequency and Fermi velocity", "method": {"name": "r²SCAN", "program": "The DFT code and BoltzTraP2 26.3.1", "known_error": "In our tests on 28 metals, its plasma frequencies missed the measured ones by 13% in the median and were mostly too high, most of all in the magnets Fe and FeSn, at 1.7 and 2.6 times the measured."}, "notes": ["BoltzTraP2 interpolated the bands from 1584 irreducible k-points. The sums over the Fermi surface are at 300 K, without spin–orbit coupling. The plasma frequency is Drude's, unscreened. All electrons are taken to have one mean free path λ, which isn't calculated. Correlations that make electrons heavier are left out."], "values": {"plasma_frequency_eV": 2.07, "rms_fermi_velocity_1e5_m_per_s": 2.56, "resistivity_times_mean_free_path_1e-16_ohm_m2": 31.9, "lowest_plasma_frequency_eV": 1.82, "highest_plasma_frequency_eV": 2.23, "resistivity_times_mean_free_path_along_best_axis_1e-16_ohm_m2": 27.2, "resistivity_times_mean_free_path_along_worst_axis_1e-16_ohm_m2": 41.8}, "structure": {"cell": {"a": 10.304, "b": 8.303, "c": 9.808}, "sites": [["La", "4c", 0, 0.1398, 0.25], ["La", "8e", 0.2902, 0, 0], ["Al", "4c", 0, 0.5317, 0.25], ["Al", "8f", 0, 0.2092, 0.5813], ["Al", "8g", 0.2012, 0.7656, 0.25]], "relaxed_in": "r²SCAN", "starting_structure": "a guess, made by putting other elements into another crystal's structure, and relaxing or resizing it with learned potentials"}, "ground_state": {"method": "r²SCAN", "program": "dft", "energy_above_hull_meV_per_atom": 71, "magnetic_order": "none"}, "notes_on_the_results": {"notes": ["The plasma frequency is 2.23 eV along c, 2.13 along b and 1.82 along a, with a root mean square of 2.07. On their own k-mesh, these sums have 0.65 states per eV and atom at the Fermi level.", "The resistivity times λ is 27.2 × 10⁻¹⁶ Ω m² along c, 29.9 along b and 41.8 along a, with a harmonic mean of 31.9."]}, "run_times": {"this_property": ["r²SCAN single point with band energies, 9 runs (16 atoms, 108 k-points): from 13 s (bands at 42 k-points) to 85 s (bands at 1,584 k-points) on 16 vCPUs (AMD EPYC), summing to 5.3 min.", "BoltzTraP2, band interpolation and Boltzmann transport, 5 runs (16 atoms): from 3 s (8 bands, 42 irreducible k-points) to 18 s (9 bands, 1,584 irreducible k-points) on 4 vCPUs (AMD EPYC), summing to 32 s.", "Together these used 87 vCPU-minutes."]}}